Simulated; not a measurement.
{"series": "Paramagnetic defects on a site of O in bixbyite Y₂O₃, at the charge 0", "what_changes": "what is there (a small v is a vacancy)", "about": "These values are gathered from the members' own records, and the series may have further members that aren't given here. A pair of members is compared in the methods that have both. The methods disagree on it if two put it in opposite orders, each by more than any stated margin, and it's otherwise too close to tell if one is within that margin. Signs are counted likewise. A percentage is null where the mean size is within the margin. Agreement between methods doesn't show that they're right.", "quantities": [{"quantity": "the principal hyperfine coupling of ¹⁷O, for the shell and along the axis where it's largest in HSE06, in MHz", "methods_and_checks": ["These are calculated by DFT in VASP, in HSE06, a dielectric-dependent PBE0, r²SCAN and PBEsol, all at HSE06's static structure, with no spin–orbit coupling. Even in the hybrids, a small isotropic part can be off by tens of per cent or more for that reason, as each record's tests on radicals show. Each cell has one k-point. For the same spin density a coupling goes as 1/S. Against measured couplings, HSE06's median error in size was 7% for nuclei other than transition-metal guests' own, which passed our check, and 39% for those, which missed it: d³ and d⁵ ions were too small, and the d⁷ and d⁸ ions of Co, Ni and Cu too large."], "members": [{"member": "Cl_O, S = 1/2", "HSE06": -21.9, "DD-PBE0": -22.5, "r²SCAN": -25.0, "PBEsol": -18.5}, {"member": "F_O, S = 1/2", "note": "never the lowest charge", "HSE06": -21.0, "DD-PBE0": -21.6, "r²SCAN": -23.8, "PBEsol": -17.8}, {"member": "N_O, S = 1/2", "HSE06": -17.9, "DD-PBE0": -17.7, "r²SCAN": -21.9, "PBEsol": -21.7}], "agreement": {"margin": 1.0, "all methods": {"on_each_member's_sign": {"agree": 3, "disagree": 0}, "on_each_pair's_order": {"agree": 0, "disagree": 2, "too_close_to_tell": 1}}, "DD-PBE0 against HSE06": {"on_each_member's_sign": {"agree": 3, "disagree": 0}, "on_each_pair's_order": {"agree": 2, "disagree": 0, "too_close_to_tell": 1}, "mean_difference": -0.333, "mean_absolute_difference_as_percent_of_the_mean_size": 2.3, "mean_absolute_difference_in_changes_between_members_as_percent_of_their_mean_size": 20.0}, "r²SCAN against HSE06": {"on_each_member's_sign": {"agree": 3, "disagree": 0}, "on_each_pair's_order": {"agree": 2, "disagree": 0, "too_close_to_tell": 1}, "mean_difference": -3.3, "mean_absolute_difference_as_percent_of_the_mean_size": 16.3, "mean_absolute_difference_in_changes_between_members_as_percent_of_their_mean_size": 30.0}, "PBEsol against HSE06": {"on_each_member's_sign": {"agree": 3, "disagree": 0}, "on_each_pair's_order": {"agree": 0, "disagree": 2, "too_close_to_tell": 1}, "mean_difference": 0.933, "mean_absolute_difference_as_percent_of_the_mean_size": 17.1, "mean_absolute_difference_in_changes_between_members_as_percent_of_their_mean_size": 180.0}}}, {"quantity": "the principal hyperfine coupling of ⁸⁹Y, for the shell and along the axis where it's largest in HSE06, in MHz", "methods_and_checks": ["These are calculated by DFT in VASP, in HSE06, a dielectric-dependent PBE0, r²SCAN and PBEsol, all at HSE06's static structure, with no spin–orbit coupling. Even in the hybrids, a small isotropic part can be off by tens of per cent or more for that reason, as each record's tests on radicals show. Each cell has one k-point. For the same spin density a coupling goes as 1/S. Against measured couplings, HSE06's median error in size was 7% for nuclei other than transition-metal guests' own, which passed our check, and 39% for those, which missed it: d³ and d⁵ ions were too small, and the d⁷ and d⁸ ions of Co, Ni and Cu too large."], "members": [{"member": "Cl_O, S = 1/2", "HSE06": -98.0, "DD-PBE0": -98.7, "r²SCAN": -92.8, "PBEsol": -94.3}, {"member": "F_O, S = 1/2", "note": "never the lowest charge", "HSE06": -73.3, "DD-PBE0": -73.9, "r²SCAN": -68.7, "PBEsol": -73.1}, {"member": "N_O, S = 1/2", "HSE06": -43.2, "DD-PBE0": -44.0, "r²SCAN": -43.2, "PBEsol": -31.6}], "agreement": {"margin": 1.0, "all methods": {"on_each_member's_sign": {"agree": 3, "disagree": 0}, "on_each_pair's_order": {"agree": 3, "disagree": 0}}, "DD-PBE0 against HSE06": {"on_each_member's_sign": {"agree": 3, "disagree": 0}, "on_each_pair's_order": {"agree": 3, "disagree": 0}, "mean_difference": -0.7, "mean_absolute_difference_as_percent_of_the_mean_size": 1.0, "mean_absolute_difference_in_changes_between_members_as_percent_of_their_mean_size": 0.4}, "r²SCAN against HSE06": {"on_each_member's_sign": {"agree": 3, "disagree": 0}, "on_each_pair's_order": {"agree": 3, "disagree": 0}, "mean_difference": 3.27, "mean_absolute_difference_as_percent_of_the_mean_size": 4.6, "mean_absolute_difference_in_changes_between_members_as_percent_of_their_mean_size": 9.5}, "PBEsol against HSE06": {"on_each_member's_sign": {"agree": 3, "disagree": 0}, "on_each_pair's_order": {"agree": 3, "disagree": 0}, "mean_difference": 5.17, "mean_absolute_difference_as_percent_of_the_mean_size": 7.2, "mean_absolute_difference_in_changes_between_members_as_percent_of_their_mean_size": 20.8}}}]}